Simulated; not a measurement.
{"formula": "Ca5Sb4", "space_group": "Cmce", "property": "orbital make-up of the electronic states", "method": {"name": "r²SCAN+rVV10, with Löwdin's projections of the states", "program": "our DFT code", "known_error": "In our tests on 61 crystals, our DFT code and VASP agreed within 0.05 eV on a centre and 1 point on a share nine times in ten, but another choice of orbitals often changes a share by 10 to 60% of itself, and typically moves a centre by 0.1 eV, or by 0.3 for an early metal's d and 0.7 for a metal's p."}, "notes": ["Our DFT code projects the states on free atoms' orbitals, made orthogonal by Löwdin's method, and our own script averages over energy, so counts and shares are approximate.", "A shell's centre is the mean energy of the middle 80% of its filled states, over all its element's atoms, and its marks are the means around their 10% and 90% points. Its count includes its share of the bonds, so a formally empty shell has one too.", "Energies are from the valence-band top, and states are counted down to −17 eV. A shell may have gaps between its marks, so its centre is a mean and needn't be a level. Weight in a distant band can pull a mark far out, and the centre too.", "The shares of the highest filled and the lowest empty state are means over any states that are degenerate with them. Those within 0.3 eV can differ, since a flatter band nearby can outweigh that state.", "The rest of the states lies in shells that aren't named, such as most elements' outer s, or in no orbital, as between the atoms. Most metals' empty p shells aren't projected on, so their neighbours' counts and shares take in part of that weight.", "The empty d shell of Ca is projected on for the shares, and not for the counts.", "The d shell of Ca is wide enough to take in part of the neighbours' states, so its weight in the filled states can be too high.", "These states are calculated without spin–orbit coupling, which would split Sb 5p, and could mix or swap the make-up of the band edges."], "caution": "The crystal's structure or ground state is in some doubt; see the notes after the results.", "values": {"filled_shells": {"Sb 5s": {"electrons_per_atom": 1.8, "centre_eV": -8.95, "lower_mark_eV": -10.7, "upper_mark_eV": -7.4}, "Sb 5p": {"electrons_per_atom": 4.7, "centre_eV": -2.1, "lower_mark_eV": -3.8, "upper_mark_eV": -0.7}}, "shares_within_0.3_eV_of_the_valence_band_top_percent": {"Sb 5p": 76, "Ca 3d": 19, "Sb 5s": 1, "the rest": 4}, "shares_within_0.3_eV_of_the_conduction_band_bottom_percent": {"Sb 5p": 45, "Ca 3d": 39, "Sb 5s": 6, "the rest": 10}, "shares_of_the_highest_filled_state_percent": {"Sb 5p": 77, "Ca 3d": 21, "the rest": 2}, "shares_of_the_lowest_empty_state_percent": {"Sb 5p": 43, "Ca 3d": 37, "Sb 5s": 8, "the rest": 12}}, "structure": {"cell": {"a": 16.181, "b": 8.196, "c": 8.212}, "sites": [["Ca", "4a", 0, 0, 0], ["Ca", "16g", 0.1463, 0.1685, 0.3352], ["Sb", "8d", 0.1986, 0, 0], ["Sb", "8f", 0, 0.1233, 0.6235]], "relaxed_in": "r²SCAN+rVV10", "starting_structure": "a guess, made by putting other elements into another crystal's structure, and relaxing or resizing it with learned potentials"}, "ground_state": {"method": "r²SCAN+rVV10", "program": "our DFT code", "energy_above_hull_meV_per_atom": 0, "magnetic_order": "none"}, "notes_on_the_results": {"notes": ["The remaining notes are on the crystal's structure and ground state.", "In r²SCAN+rVV10, a gap as narrow as this crystal's is often half the real one, or less."]}, "run_times": {"this_property": ["Our DFT code, r²SCAN+rVV10 single point with density of states, 2 runs (18 atoms, 4×4×4 k-mesh, 448-point k-mesh for the density of states): 50 to 70 s each on 16 vCPUs (AMD EPYC).", "Of these, the runs added for the analysis of the shells (methods run: r²SCAN+rVV10) used 13 vCPU-minutes.", "Of these, the runs added for the analysis of the band edges (methods run: r²SCAN+rVV10) used 19 vCPU-minutes.", "A calculation may also rest on runs that weren't added for it."]}}